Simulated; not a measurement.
{"series": "Pairs of a vacancy of O with a defect on a site of Hf in polar Hf0.5Zr0.5O2 with its cations ordered, at the charge +3", "what_changes": "the partner", "about": "These values are gathered from the members' own records, and the series may have further members that aren't given here. A pair of members is compared in the methods that have both. The methods disagree on it if two put it in opposite orders, each by more than any stated margin, and it's otherwise too close to tell if one is within that margin. Signs are counted likewise. A percentage is null where the mean size is within the margin. Agreement between methods doesn't show that they're right.", "quantities": [{"quantity": "the relaxation volume with the Fermi level tied to the conduction band's edge, in Å³", "methods_and_checks": ["Plane-wave PAW DFT, from supercells' stresses, with each method on its own lattice. Against measurements, and as a share of their mean size, HSE06 missed the volumes of 12 dopants in Si, Ge, GaAs and diamond by 20% on average, the pressure shifts of 16 levels in Si, Ge, GaAs and InP by 19%, and the traceless dipoles of 6 defects in Si and diamond by 26%, with every clear sign right. Most of those levels' shifts are largely the band's own. No other host was checked, and so no oxide or nitride."], "members": [{"member": "Ta on a site of Hf", "HSE06": 5.4, "DD-r²SCAN": 6.1, "r²SCAN": 6.1}, {"member": "W on a site of Hf", "HSE06": 3.8, "DD-r²SCAN": 4.5, "r²SCAN": 4.4}], "agreement": {"margin": 0.7, "all methods": {"on_each_member's_sign": {"agree": 2, "disagree": 0}, "on_each_pair's_order": {"agree": 1, "disagree": 0}}, "DD-r²SCAN against HSE06": {"on_each_member's_sign": {"agree": 2, "disagree": 0}, "on_each_pair's_order": {"agree": 1, "disagree": 0}, "mean_difference": 0.7, "mean_absolute_difference_as_percent_of_the_mean_size": 15.2, "mean_absolute_difference_in_changes_between_members_as_percent_of_their_mean_size": 0.0}, "r²SCAN against HSE06": {"on_each_member's_sign": {"agree": 2, "disagree": 0}, "on_each_pair's_order": {"agree": 1, "disagree": 0}, "mean_difference": 0.65, "mean_absolute_difference_as_percent_of_the_mean_size": 14.1, "mean_absolute_difference_in_changes_between_members_as_percent_of_their_mean_size": 6.2}}}]}